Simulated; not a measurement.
{"formula": "LaRhAgSn2", "space_group": "P4/nmm", "property": "plasma frequency and Fermi velocity", "method": {"name": "r²SCAN", "program": "The DFT code and BoltzTraP2 26.3.1", "known_error": "In our tests on 28 metals, its plasma frequencies missed the measured ones by 13% in the median and were mostly too high, most of all in the magnets Fe and FeSn, at 1.7 and 2.6 times the measured."}, "notes": ["BoltzTraP2 interpolated the bands from 594 irreducible k-points. The sums over the Fermi surface are at 300 K, without spin–orbit coupling. The plasma frequency is Drude's, unscreened. All electrons are taken to have one mean free path λ, which isn't calculated. Correlations that make electrons heavier are left out."], "structure": {"origin_choice": 2, "cell": {"a": 4.594, "c": 10.981}, "sites": [["La", "2c", 0.25, 0.25, 0.2564], ["Rh", "2c", 0.25, 0.25, 0.6188], ["Ag", "2a", 0.75, 0.25, 0], ["Sn", "2b", 0.75, 0.25, 0.5], ["Sn", "2c", 0.25, 0.25, 0.8528]], "relaxed_in": "r²SCAN", "starting_structure": "a guess, made by putting other elements into another crystal's structure, and relaxing or resizing it with learned potentials"}, "values": {"plasma_frequency_eV": 4.44, "rms_fermi_velocity_1e5_m_per_s": 6.21, "resistivity_times_mean_free_path_1e-16_ohm_m2": 16.2, "lowest_plasma_frequency_eV": 3.31, "highest_plasma_frequency_eV": 4.9, "resistivity_times_mean_free_path_along_best_axis_1e-16_ohm_m2": 13.4, "resistivity_times_mean_free_path_along_worst_axis_1e-16_ohm_m2": 27.5}, "ground_state": {"method": "r²SCAN", "program": "dft", "energy_above_hull_meV_per_atom": 0, "magnetic_order": "none"}, "notes_on_the_results": {"notes": ["The plasma frequency is 4.90 eV in the ab plane and 3.31 along c, with a root mean square of 4.44. On their own k-mesh, these sums have 0.45 states per eV and atom at the Fermi level.", "The resistivity times λ is 13.4 × 10⁻¹⁶ Ω m² in the ab plane and 27.5 along c, with a harmonic mean of 16.2."]}, "run_times": {"this_property": ["r²SCAN single point with band energies (10 atoms, 196 k-points, bands at 40 k-points): 20 s on 4 vCPUs (AMD EPYC).", "r²SCAN single point with band energies, 6 runs (10 atoms, 196 k-points): from 11 s (bands at 98 k-points) to 30 s (bands at 320 k-points) on 16 vCPUs (AMD EPYC), summing to 2.0 min.", "BoltzTraP2, band interpolation and Boltzmann transport, 4 runs (10 atoms, 7 bands): from 4 s (40 irreducible k-points) to 6 s (594 irreducible k-points) on 4 vCPUs (Intel Xeon), summing to 21 s.", "Together these used 35 vCPU-minutes."]}}